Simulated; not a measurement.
{"formula": "BaNi5As2", "space_group": "Immm", "property": "Bader charges", "method": {"name": "r²SCAN, with Bader's analysis of the density", "program": "our DFT code", "known_error": "In our tests on over 100 crystals, our DFT code's and VASP's mean charges of an element differed by 0.01 e in the median, and by about 0.3 e at most, in perchlorates, where our DFT code's match a calculation with all the electrons."}, "notes": ["A Bader charge is not an oxidation state: in a salt it's usually smaller, and in an alloy it also counts how the atoms share the space.", "Our own script averages the atoms' charges, and gives any maximum of the density on a bond between two like atoms of a non-metal or metalloid to those atoms.", "Electrons between the atoms, as in an electride, count as an atom's unless the density has a maximum there."], "caution": "The crystal's structure or ground state is in some doubt; see the notes after the results.", "structure": {"cell": {"a": 3.881, "b": 6.641, "c": 9.622}, "sites": [["Ba", "2a", 0, 0, 0], ["Ni", "2d", 0.5, 0, 0.5], ["Ni", "8l", 0, 0.1815, 0.3421], ["As", "4j", 0.5, 0, 0.2643]], "relaxed_in": "r²SCAN", "starting_structure": "a guess, made by putting other elements into a known structure and scaling its cell"}, "values": {"mean_charges_e": {"Ba": 1.18, "Ni": -0.03, "As": -0.51}, "mean_basin_volumes_Å3": {"Ba": 22.7, "Ni": 13.5, "As": 16.9}}, "ground_state": {"method": "r²SCAN", "program": "our DFT code", "energy_above_hull_meV_per_atom": 189, "magnetic_order": "ferromagnetic", "kind_of_order_is_decided_in_this_method": false}, "notes_on_the_results": {"notes": ["The remaining notes are on the crystal's structure and ground state.", "The magnetic order is undecided, since the lowest states are too close to rank with confidence. DFT often gives a metal weak moments that the real one lacks, so this one's may not be real."]}, "run_times": {"this_property": ["Our DFT code, r²SCAN single point with Bader charges (8 atoms, 675 k-points, spin-polarised): 44 s on 16 vCPUs (AMD EPYC)."]}}